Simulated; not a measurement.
{"material": "Pn-3m SiC₂N₄(110) on Fm-3m CsH(100)", "family": "junctions of semiconductors and insulators", "design": {"substrate": "CsH", "film": "SiC2N4", "fit": 1}, "method": "One abrupt interface between two stoichiometric slabs in vacuum, at 0 K, with the film strained to the substrate. Indices are on the axes of each space group's standard setting. Each crystal was relaxed beforehand in r²SCAN+rVV10 in VASP. The learned potential PET-MAD ranked its faces and endings, and with D3 chose the arrangement, and but for magnetic metals and some other magnets set the film's thinning and inner displacements and each slab's far face, which DFT holds as they are. r²SCAN+rVV10 in our DFT code (PAW, 480 eV, dipole correction) relaxed up to 6 Å on each side of the interface, and the same atoms of each slab alone, for up to three pairs of endings. The values are those of the pair with the highest work of separation less the cost of its two cuts, which is the potential's less what the bare slabs gain in DFT. That pair's bare substrate is then looked up in a table, made once beforehand, of the slabs that this library's calculations relaxed for the same cut of that face. The lowest in the same cell and on the same k-mesh is taken, unless one on another mesh, or in a smaller cell that tiles this one, is clearly lower. Any with more paired anions is passed over. Here that gives none that is over 0.05 J/m² lower than the search's own. The bare film is the search's own, and may not be its lowest. The film is then joined to the relaxed bare substrate again, as it is wherever under 0.5 J/m² of work is left. On that build the new cell ends 0.56 J/m² below the first, so it's reported, and its positions from the learned potential are that placing's. The single points of both bare slabs are then that build's too, as are the bulk runs that line the slabs up. HSE06's edges are from an earlier build, and keep the places that they have there against the middle of r²SCAN+rVV10's gap. Band edges are those of the unstrained bulk crystals in HSE06, plus any spin–orbit shift, lined up by the atoms' potentials in each slab's middle, and followed to the interface along any field there. The spin–orbit shifts of CsH are from r²SCAN in VASP.", "check_against_measurements": {"summary": "The valence offsets were compared with published measurements on 103 pairs, whatever face was measured, and the conduction offsets on 40, many of them derived from measured gaps. They were 0.91 and 0.93 eV off (root mean square). Half of the valence offsets were within 0.38 eV, but 19 missed by over 1 eV, and the worst by 3.9 eV. Sorted afterwards, those with a face that is said to be made neutral by a partly filled plane, or with a warning of a field, did no better than predicting no change, and those with a gap of over 6 eV were about 1.2 eV off. The work and the dipole are unchecked. About a fifth of the library was added after this comparison: most of its magnets, ordered alloys and semimetals, every crystal of over 24 atoms, and those with Pr, Nd or a noble gas.", "properties": {"valence offset": {"bar": "missed, with a mean error in a change of 0.92 eV, against a bar of 0.35 and 1.76 for predicting no change", "least_change_taken_as_resolved": "0.95 eV"}, "conduction offset": {"bar": "missed, with a mean error in a change of 0.70 eV, against a bar of 0.35 and 1.42 for predicting no change", "least_change_taken_as_resolved": "0.95 eV"}}}, "known_limit": "Our DFT code often warns that a k-mesh, which is shifted off Γ, lacks the crystal's symmetry. For 107 bulk crystals with that warning, the HSE06 gaps were within 0.1 eV of VASP's. Its effect on the slabs is untested.", "warnings": ["Nothing tests how far the two crystals would react in time, or whether this interface could be grown. Other faces, endings or oxygen contents can give very different values."], "caution": "Some of these results are doubtful; see the notes after them.", "substrate": {"formula": "CsH", "space_group": "Fm-3m", "lattice_lengths_A": [6.315, 6.315, 6.315], "face": "(100)", "cells_in_the_ending": 1, "outer_planes_before_relaxing": "CsH, CsH at 3.2 Å", "on_the_relaxed_bare_face": "each element's outermost atom lies at a depth of 0.0 Å for Cs and 0.1 Å for H", "hse06_gap_eV": 3.22, "r2scan_rvv10_gap_without_spin_orbit_coupling_eV": 2.56, "spin_orbit_coupling_included": true, "bare_ionisation_energy_eV": 3.63, "bare_electron_affinity_eV": 0.41}, "film": {"formula": "SiC2N4", "space_group": "Pn-3m", "lattice_lengths_A": [6.639, 6.639, 6.639], "face": "(110)", "cells_in_the_ending": 1, "outer_planes_before_relaxing": "N, C at 1.0 Å, N at 2.0 Å (the cut goes through a plane of N₂, and leaves it partly filled, with N)", "on_the_relaxed_bare_face": "each element's outermost atom lies at a depth of 0.0 Å for N, 0.0 Å for C and 0.8 Å for Si", "note": "The lattice lengths are the unstrained crystal's, and the bare levels the strained film's.", "hse06_gap_eV": 5.56, "r2scan_rvv10_gap_without_spin_orbit_coupling_eV": 4.79, "spin_orbit_coupling_included": false, "bare_ionisation_energy_eV": null, "bare_electron_affinity_eV": null}, "fit": "2 cells of SiC₂N₄(110) on 6 of CsH(100), with [1-10] along [011], in 119.6 Å² and 184 atoms; the film is strained by +0.9% and −4.9% in the plane and +2.5% along its normal", "values": {"valence_offset_eV": null, "conduction_offset_eV": null, "work_of_separation_J_per_m2": null, "shortest_distance_across_A": 3.31, "interface_dipole_eV": null, "alignment": null}, "standard_errors": {}, "definitions": {"valence_offset_eV": "The film's valence edge less the substrate's.", "conduction_offset_eV": "The film's conduction edge less the substrate's.", "work_of_separation_J_per_m2": "The energy to part the interface into two relaxed slabs, with the film still strained.", "shortest_distance_across_A": "The shortest distance between an atom of the substrate and one of the film.", "interface_dipole_eV": "How far joining raises the film's levels against the substrate's, from where a common vacuum level puts them."}, "search": ["CsH ends, before relaxing and in one cell of its face, in CsH, CsH at 3.2 Å", "SiC₂N₄ ends, before relaxing and in one cell of its face, in N, C at 1.0 Å, N at 2.0 Å (the cut goes through a plane of N₂, and leaves it partly filled, with N)"], "other_endings": [], "bonding": "shortest distance across 3.31 Å (C–H, the film's atom first); contacts within 1.17 times their covalent radii and 0.7 Å of both atoms' shortest: N–Cs 4.2 per nm² at 3.47–3.61 Å, Si–Cs 1.7 per nm² at 4.07–4.08 Å", "structure": {"cell_A": [[8.93, 0.0, 0.0], [0.0, 13.395, 0.0], [0.0, 0.0, 50.4]], "symbols": "Cs H Cs H Cs H Cs H Cs H Cs H Cs H Cs H Cs H Cs H Cs H Cs H Cs H Cs H Cs H Cs H Cs H Cs H Cs H Cs H Cs H Cs H Cs H Cs H Cs H Cs H Cs H Cs H Cs H Cs H Cs H Cs H Cs H Cs H Cs H Cs H N C N Si Si C C N N N N N N C C N N Si Si C C N N N N N N C C N N Si Si C C N N N N N N C C N N Si Si C C N N N N N C N N C N Si Si C C N N N N N N C C N N Si Si C C N N N N N N C C N N Si Si C C N N N N N N C C N N Si Si C C N N N N N C N", "substrate_atoms": 72, "positions_from_the_learned_potential_A": [[2.23, 2.23, 6.65], [8.93, 4.46, 6.71], [0.01, 0.01, 9.8], [2.22, 2.23, 9.79], [2.23, 2.23, 12.97], [0.0, 0.0, 12.97], [0.0, 0.0, 16.12], [2.23, 2.23, 16.12], [2.26, 2.24, 19.29], [0.01, 13.39, 19.33], [0.02, 13.39, 22.48], [2.25, 2.23, 22.37], [2.23, 6.7, 6.65], [8.93, 8.92, 6.71], [0.01, 4.47, 9.8], [2.22, 6.7, 9.79], [2.23, 6.7, 12.97], [0.0, 4.47, 12.97], [0.0, 4.47, 16.12], [2.23, 6.7, 16.12], [2.27, 6.7, 19.3], [0.01, 4.47, 19.34], [0.02, 4.46, 22.49], [2.25, 6.69, 22.38], [2.23, 11.16, 6.65], [8.93, 13.39, 6.71], [0.01, 8.94, 9.8], [2.22, 11.16, 9.79], [2.23, 11.16, 12.97], [0.0, 8.93, 12.97], [0.0, 8.93, 16.12], [2.23, 11.16, 16.12], [2.26, 11.17, 19.29], [0.01, 8.93, 19.33], [0.02, 8.93, 22.47], [2.24, 11.15, 22.38], [6.7, 2.23, 6.65], [4.46, 4.46, 6.71], [4.48, 0.01, 9.8], [6.69, 2.23, 9.79], [6.7, 2.23, 12.97], [4.47, 0.0, 12.97], [4.47, 0.0, 16.12], [6.7, 2.23, 16.12], [6.74, 2.23, 19.3], [4.48, 0.01, 19.33], [4.48, 13.39, 22.48], [6.72, 2.22, 22.38], [6.7, 6.7, 6.65], [4.46, 8.92, 6.71], [4.48, 4.47, 9.8], [6.69, 6.7, 9.79], [6.7, 6.7, 12.97], [4.47, 4.47, 12.97], [4.47, 4.47, 16.12], [6.7, 6.7, 16.12], [6.72, 6.71, 19.29], [4.48, 4.46, 19.34], [4.49, 4.45, 22.48], [6.7, 6.69, 22.37], [6.7, 11.16, 6.65], [4.46, 13.39, 6.71], [4.48, 8.94, 9.8], [6.69, 11.16, 9.79], [6.7, 11.16, 12.97], [4.47, 8.93, 12.97], [4.47, 8.93, 16.12], [6.7, 11.16, 16.12], [6.73, 11.17, 19.29], [4.48, 8.93, 19.34], [4.48, 8.93, 22.51], [6.7, 11.16, 22.37], [7.82, 8.83, 43.75], [7.55, 8.29, 42.74], [7.22, 7.67, 41.68], [7.26, 6.98, 40.24], [2.88, 10.44, 39.11], [0.67, 11.98, 39.86], [5.2, 11.74, 39.64], [1.71, 11.3, 39.8], [8.63, 12.64, 39.9], [4.47, 10.8, 39.24], [5.94, 12.57, 39.99], [2.5, 9.02, 38.37], [7.17, 8.06, 38.91], [3.14, 8.3, 37.59], [7.72, 8.34, 37.88], [3.66, 7.54, 36.85], [8.28, 8.62, 36.85], [3.7, 6.53, 35.51], [8.2, 9.64, 35.52], [5.95, 11.43, 35.53], [1.48, 11.44, 35.53], [6.86, 10.66, 35.57], [5.04, 12.22, 35.48], [0.66, 10.57, 35.5], [2.32, 12.29, 35.54], [8.22, 8.64, 34.17], [3.63, 7.54, 34.18], [8.18, 8.09, 33.1], [3.73, 8.08, 33.11], [8.12, 7.54, 32.04], [3.82, 8.62, 32.04], [8.16, 6.53, 30.7], [3.73, 9.64, 30.71], [1.48, 11.43, 30.72], [5.95, 11.44, 30.72], [2.4, 10.66, 30.75], [0.58, 12.22, 30.67], [5.12, 10.57, 30.69], [6.78, 12.29, 30.72], [3.63, 8.71, 29.32], [8.19, 7.48, 29.31], [3.66, 7.92, 28.42], [8.73, 8.15, 28.47], [3.61, 7.13, 27.5], [0.34, 8.83, 27.61], [4.39, 6.2, 26.34], [8.64, 9.78, 26.35], [6.51, 11.33, 27.01], [2.07, 11.29, 25.66], [7.69, 11.05, 27.0], [5.34, 11.62, 27.07], [1.08, 10.56, 25.63], [3.05, 12.02, 25.61], [5.51, 7.28, 25.51], [6.5, 8.01, 25.56], [7.49, 8.74, 25.52], [7.82, 2.13, 43.75], [7.55, 1.59, 42.74], [7.22, 0.97, 41.68], [7.26, 0.28, 40.24], [2.88, 3.75, 39.11], [0.67, 5.28, 39.86], [5.2, 5.04, 39.64], [1.71, 4.6, 39.8], [8.63, 5.94, 39.9], [4.47, 4.11, 39.24], [5.94, 5.88, 39.99], [2.5, 2.33, 38.37], [7.17, 1.36, 38.91], [3.14, 1.6, 37.59], [7.72, 1.64, 37.88], [3.66, 0.84, 36.85], [8.28, 1.93, 36.85], [3.7, 13.23, 35.51], [8.2, 2.94, 35.52], [5.95, 4.73, 35.53], [1.48, 4.74, 35.53], [6.86, 3.96, 35.57], [5.04, 5.52, 35.48], [0.66, 3.87, 35.5], [2.32, 5.59, 35.54], [8.22, 1.94, 34.17], [3.63, 0.84, 34.18], [8.18, 1.4, 33.1], [3.73, 1.38, 33.11], [8.12, 0.84, 32.04], [3.82, 1.93, 32.04], [8.16, 13.23, 30.7], [3.73, 2.94, 30.71], [1.48, 4.73, 30.72], [5.95, 4.74, 30.72], [2.4, 3.96, 30.75], [0.58, 5.52, 30.67], [5.12, 3.87, 30.69], [6.78, 5.59, 30.72], [3.64, 2.02, 29.31], [8.18, 0.79, 29.31], [3.64, 1.18, 28.46], [8.74, 1.51, 28.53], [3.58, 0.33, 27.61], [0.35, 2.25, 27.73], [4.37, 12.86, 26.4], [8.67, 3.11, 26.4], [6.56, 4.72, 26.96], [2.11, 4.58, 25.66], [7.74, 4.44, 26.93], [5.39, 5.02, 27.05], [1.14, 3.82, 25.65], [3.08, 5.31, 25.59], [5.52, 0.57, 25.65], [6.51, 1.29, 25.69], [7.51, 2.01, 25.65]], "relaxed_positions_A": [[2.23, 2.23, 6.65], [8.93, 4.46, 6.71], [0.01, 0.01, 9.8], [2.22, 2.23, 9.79], [2.23, 2.23, 12.97], [0.0, 0.0, 12.97], [0.0, 0.0, 16.12], [2.23, 2.23, 16.12], [2.24, 2.23, 19.28], [0.01, 13.39, 19.35], [0.01, 13.41, 22.56], [2.24, 2.23, 22.39], [2.23, 6.7, 6.65], [8.93, 8.92, 6.71], [0.01, 4.47, 9.8], [2.22, 6.7, 9.79], [2.23, 6.7, 12.97], [0.0, 4.47, 12.97], [0.0, 4.47, 16.12], [2.23, 6.7, 16.12], [2.26, 6.71, 19.28], [0.03, 4.47, 19.28], [0.01, 4.47, 22.37], [2.26, 6.7, 22.37], [2.23, 11.16, 6.65], [8.93, 13.39, 6.71], [0.01, 8.94, 9.8], [2.22, 11.16, 9.79], [2.23, 11.16, 12.97], [0.0, 8.93, 12.97], [0.0, 8.93, 16.12], [2.23, 11.16, 16.12], [2.24, 11.16, 19.26], [0.0, 8.93, 19.28], [0.05, 8.93, 22.38], [2.24, 11.16, 22.32], [6.7, 2.23, 6.65], [4.46, 4.46, 6.71], [4.48, 0.01, 9.8], [6.69, 2.23, 9.79], [6.7, 2.23, 12.97], [4.47, 0.0, 12.97], [4.47, 0.0, 16.12], [6.7, 2.23, 16.12], [6.72, 2.24, 19.27], [4.49, -0.0, 19.27], [4.43, 13.39, 22.35], [6.69, 2.23, 22.33], [6.7, 6.7, 6.65], [4.46, 8.92, 6.71], [4.48, 4.47, 9.8], [6.69, 6.7, 9.79], [6.7, 6.7, 12.97], [4.47, 4.47, 12.97], [4.47, 4.47, 16.12], [6.7, 6.7, 16.12], [6.7, 6.7, 19.27], [4.47, 4.46, 19.31], [4.49, 4.44, 22.45], [6.72, 6.69, 22.36], [6.7, 11.16, 6.65], [4.46, 13.39, 6.71], [4.48, 8.94, 9.8], [6.69, 11.16, 9.79], [6.7, 11.16, 12.97], [4.47, 8.93, 12.97], [4.47, 8.93, 16.12], [6.7, 11.16, 16.12], [6.72, 11.17, 19.32], [4.49, 8.94, 19.34], [4.49, 8.94, 22.52], [6.71, 11.17, 22.53], [7.88, 8.83, 43.75], [7.62, 8.29, 42.73], [7.29, 7.67, 41.67], [7.33, 6.98, 40.23], [2.95, 10.45, 39.1], [0.74, 11.98, 39.85], [5.27, 11.74, 39.63], [1.78, 11.3, 39.8], [8.7, 12.64, 39.9], [4.54, 10.81, 39.23], [6.01, 12.58, 39.98], [2.57, 9.02, 38.36], [7.24, 8.06, 38.91], [3.21, 8.3, 37.59], [7.79, 8.34, 37.88], [3.73, 7.54, 36.85], [8.35, 8.62, 36.85], [3.77, 6.53, 35.51], [8.27, 9.64, 35.51], [6.02, 11.43, 35.53], [1.55, 11.44, 35.53], [6.93, 10.66, 35.56], [5.11, 12.22, 35.47], [0.73, 10.57, 35.5], [2.39, 12.29, 35.53], [8.29, 8.64, 34.16], [3.7, 7.54, 34.17], [8.25, 8.1, 33.1], [3.8, 8.08, 33.1], [8.19, 7.54, 32.03], [3.89, 8.62, 32.04], [8.23, 6.53, 30.7], [3.8, 9.64, 30.7], [1.55, 11.43, 30.72], [6.02, 11.44, 30.71], [2.46, 10.66, 30.75], [0.65, 12.22, 30.66], [5.19, 10.57, 30.69], [6.85, 12.29, 30.72], [3.7, 8.71, 29.31], [8.25, 7.48, 29.3], [3.66, 7.91, 28.43], [8.77, 8.17, 28.47], [3.55, 7.1, 27.54], [0.35, 8.88, 27.62], [4.36, 6.2, 26.37], [8.64, 9.79, 26.35], [6.51, 11.35, 26.97], [2.06, 11.29, 25.62], [7.69, 11.07, 26.96], [5.34, 11.63, 27.05], [1.08, 10.55, 25.59], [3.04, 12.02, 25.59], [5.48, 7.3, 25.58], [6.49, 7.99, 25.6], [7.5, 8.7, 25.55], [7.88, 2.13, 43.75], [7.62, 1.59, 42.73], [7.29, 0.97, 41.67], [7.33, 0.29, 40.23], [2.95, 3.75, 39.1], [0.74, 5.28, 39.85], [5.27, 5.04, 39.63], [1.78, 4.6, 39.8], [8.7, 5.94, 39.9], [4.54, 4.11, 39.23], [6.01, 5.88, 39.98], [2.57, 2.33, 38.36], [7.24, 1.36, 38.91], [3.21, 1.6, 37.59], [7.79, 1.64, 37.88], [3.73, 0.84, 36.85], [8.35, 1.93, 36.85], [3.77, 13.23, 35.51], [8.27, 2.94, 35.51], [6.02, 4.74, 35.53], [1.55, 4.74, 35.53], [6.93, 3.96, 35.56], [5.11, 5.52, 35.47], [0.73, 3.87, 35.5], [2.39, 5.59, 35.53], [8.29, 1.95, 34.16], [3.7, 0.84, 34.17], [8.25, 1.4, 33.1], [3.8, 1.38, 33.1], [8.19, 0.84, 32.03], [3.89, 1.93, 32.04], [8.23, 13.23, 30.7], [3.8, 2.94, 30.7], [1.55, 4.74, 30.72], [6.02, 4.74, 30.71], [2.46, 3.96, 30.75], [0.65, 5.52, 30.66], [5.19, 3.87, 30.69], [6.85, 5.59, 30.72], [3.71, 2.02, 29.31], [8.25, 0.78, 29.3], [3.68, 1.18, 28.45], [8.78, 1.51, 28.51], [3.58, 0.34, 27.59], [0.38, 2.24, 27.7], [4.36, 12.86, 26.38], [8.65, 3.1, 26.39], [6.53, 4.7, 26.98], [2.08, 4.58, 25.66], [7.7, 4.4, 26.96], [5.36, 5.01, 27.07], [1.08, 3.86, 25.63], [3.07, 5.29, 25.6], [5.5, 0.57, 25.6], [6.5, 1.28, 25.65], [7.51, 1.98, 25.64]], "largest_force_eV_per_A": 0.047}, "notes_on_the_results": {"warnings": ["Alone, the slab of SiC₂N₄ has states deep in its gap, as a face that isn't fully reconstructed does. Its bare levels, the dipole and the work may therefore be far from a real surface's, and so may the line-up where the crystals hardly bond.", "The joined cell has rearranged, moving an atom of N in SiC₂N₄ by 3.8 Å, and another search could end elsewhere.", "Alone, the slab of SiC₂N₄ has rearranged, moving an atom of N by 3.9 Å, much as in the joined cell. Its bare levels are that slab's, and the work is measured against it.", "In the joined cell, through much of the slab of SiC₂N₄, some distances between neighbours have changed by about 0.6 Å beyond any strain, so it may no longer have the structure that is named.", "The comparison with measurements had each search's own bare slabs and joined cell, so it doesn't test a work that is found this way."], "why_null": "Values of bare_ionisation_energy_eV, bare_electron_affinity_eV, valence_offset_eV, conduction_offset_eV, work_of_separation_J_per_m2, interface_dipole_eV and alignment that aren't known to be sound are left out."}, "run_times": ["structure search with the learned potential PET-MAD and D3 (184 atoms): 1,113 s on 16 vCPUs (AMD EPYC).", "r²SCAN+rVV10 potentials and edges of a bulk crystal in our DFT code, 2 runs (2 to 14 atoms): 3 to 5 s each on 16 vCPUs (AMD EPYC).", "HSE06 band edges of a bulk crystal in our DFT code, 2 runs (2 to 14 atoms): 4 to 7 s each on 16 vCPUs (AMD EPYC).", "r²SCAN+rVV10 relaxation of a slab in our DFT code, 5 runs (72 to 184 atoms): 27 to 2,386 s each on 16 vCPUs (AMD EPYC).", "r²SCAN+rVV10 single point of a slab in our DFT code, 3 runs (72 to 184 atoms): 29 to 478 s each on 16 vCPUs (AMD EPYC, Intel Xeon).", "r²SCAN+rVV10 single point of a slab in our DFT code, 2 runs (184 atoms): 270 to 273 s each on 16 vCPUs (Intel Xeon).", "r²SCAN+rVV10 single point of a slab in our DFT code, 2 runs (72 to 112 atoms): 111 to 141 s each on 8 vCPUs (Intel Xeon).", "potentials and band edges of a bulk crystal in our DFT code, in r²SCAN+rVV10, 2 runs (2 to 14 atoms): 4 to 5 s each on 16 vCPUs (AMD EPYC, Intel Xeon).", "search of a film's placings with the learned potential PET-MAD and D3 (184 atoms): 69 s on 16 vCPUs (AMD EPYC).", "r²SCAN+rVV10 relaxation of a slab in our DFT code (184 atoms): 337 s on 16 vCPUs (Intel Xeon).", "HSE06 band edges of CsH, at listed points and over the zone, in our DFT code (2 atoms): 8 s on 16 vCPUs (AMD EPYC).", "HSE06 band edges of SiC₂N₄, at listed points and over the zone, in our DFT code (14 atoms): 13 s on 16 vCPUs (AMD EPYC)."]}